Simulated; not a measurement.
{"series": "Thermal ALD from Ni(EtCp)2 and SiH3N(CH3)2", "what_changes": "the film or its face", "about": "These values are gathered from the members' own records, and the series may have further members that aren't given here. A pair of members is compared in the methods that have both. The methods disagree on it if two put it in opposite orders, each by more than any stated margin, and it's otherwise too close to tell if one is within that margin. Signs are counted likewise. A percentage is null where the mean size is within the margin. Agreement between methods doesn't show that they're right.", "quantities": [{"quantity": "the lowest temperature at which the precursor by itself goes on depositing its metal, or a carbide, nitride, oxide or phosphide of it, in K", "methods_and_checks": ["Our own mean-field simulations of thermal ALD on one face of the film, every 25 °C from 50 to 650 °C, with rate constants from plane-wave DFT: rev-vdW-DF2's structures and vibrations, and each functional's single points. Doses are 10 Pa of the precursor for 2 s and 100 Pa of each co-reactant for 10 s. optB88-vdW is close kin to rev-vdW-DF2, and RPBE has no dispersion, which can give a molecule a false barrier to landing. The model has only the film's own surface and buries free carbon only where a quantity says so, so it can miss the decomposition that ends a real window. It assumes that by-products never return, so that an uphill cycle can run, that a dose of Si or B limits itself, and that just one layer of a compound film can react in a cycle, and mixes freely. It also assumes that H and a co-reactant's own species don't crowd the precursor's, though in DFT's layers they do. Many windows rest on that, so a note gives rev-vdW-DF2's value with shared crowding where it differs. Each cycle has its own list of steps, whose choice can change a carbon-bearing precursor's growth hundreds of times, and decide whether there is any. A full layer can jam, since a step's products need their whole size in it, which can give a false lack of growth. Growth can be very sensitive to those sizes: making one residue 7% smaller cut one cycle's a hundredfold, and giving fragments that differ only in H their own sizes, in place of one, moved some onsets by over 200 K, in several functionals alike. Growth counts as the film's where it's near its composition, the precursor doesn't go on depositing with its residues, and no one foreign solid stays favoured, with over one atom a nm² of its foreign elements on the face, through all the doses (in unlimited growth, the precursor's) of the last cycle, or of most of the last ones where they swing. One usually is after some dose, so a real film may be impure. Growth doesn't count as self-limited where a longer dose of the precursor, or of a co-reactant with Al or Zn, was found to raise the deposit steeply, to several layers. All four functionals put every checked deposition from a halide, a carbonyl or RuO4 too far uphill, by about half of its enthalpy's mean size, so a lack of growth, or etching, may be false even where they agree. This model missed our pass mark against published processes (70% of each outcome right, and temperatures within 50 K, better than guessing their median and 75% in order). So did an earlier version, whose cases guided its changes. It ran at its own doses, on flat faces, and is fitted to no case, but wasn't built blind to any. Growth counted, self-limited or not, at any temperature that the paper tried, unless one foreign solid stayed favoured. The figures are rev-vdW-DF2's. Its new cases are too few for a pass. Of 6 processes that grew the metal, it grew it in 3, but all of those are just old cases with one more dose. In 6 that grew an oxide or a nitride, it grew no metal, but nothing else either. For 7 precursors, its temperatures of decomposition were a mean 219 K from the published ones (42% of the absolute temperature; +162 K with its sign), or 120 K (23%; +40 K) if their carbon can become graphite, against 85 K for guessing their median. Many of the published ones are only upper bounds, and one is disputed. On the old cases, which are no test of the changes, it grew the metal in 19 of the 24 that did (RPBE in 4, and rev-vdW-DF2 in 2 if every adsorbate crowds every other), and wrongly in 3 of the 11 that didn't. It was off by 78 K (16%; +58 K) in 18 lowest reported temperatures of growth, against 47 K for guessing, and by 267 K (50%; +255 K) in 8 of decomposition, or 126 K (24%; +37 K) with graphite, against 86 K. Temperatures outside 50 to 650 °C count as those ends, and without graphite 9 of the 15 precursors didn't decompose below 650 °C. Most of the processes that grew the metal burn the ligands of Ru, Rh or Ir, and none confirms the model's growth from a chloride, or of a silicide or an aluminide. The model also missed our pass mark on published processes for Co, Cu, Ni, Pt, W and four nitrides, with no silicide or aluminide among them. They were listed beforehand, but the model was then changed after runs on closely related cycles, and a few weren't calculated. In rev-vdW-DF2 it grew the metal in 13 of 15 that did (7 if every adsorbate crowds every other, and 4 in RPBE), though two of those were only a Cu precursor's own decomposition. The count stayed at 13 until more of nitrogen's steps were added, which made it 14, but that came after these results had been seen, so the gain is no test. It grew the metal in just 2 of 12 more that had been set aside as poorer tests. It grew a conducting nitride in 2 of 10 that did, and only from 450 °C. Of 28 that gave an oxide, another nitride or nothing, it wrongly grew the conductor in 11 (4 with that crowding), and nothing in 14. With O₂ or O₃ as the only co-reactant, all 12 processes of Co, Cu, Ni and W really gave oxides, but it gave the metal in 7. It was off by a mean 122 K (23% of the absolute temperature; +89 K with its sign) in 11 lowest reported temperatures of growth, most of all on the nitrides, against 79 K for guessing their median. In 11 temperatures of decomposition, many only bounds and none on Cu or Ni, it was off by 264 K (51%; +264 K), or 135 K (26%; +84 K) with graphite, against 66 K. Those figures count as 650 °C the 2 that didn't grow below that, and the 7 that didn't decompose (1 with graphite)."], "members": [{"member": "NiSi(010)", "note": "No temperature can be given in r²SCAN+rVV10 and RPBE. With shared crowding, 448 K. Any metal from the precursor by itself grows at this compound face's rates, though it would soon cover the face, so such growth may be false. The precursor's carbon has no sink in the model's main runs, so any that stays shuts the face, and limits the growth by assumption. A lack of deposition by the precursor alone, or a window's upper end, is therefore no sign that it's stable. In the other limit, if its carbon can also become graphite with no barrier, which may be too easy, the precursor alone first goes on depositing at 400 °C in rev-vdW-DF2. Only bare C atoms and chains become graphite, so any other fragments can jam the face, and delay that by over 100 K.", "rev-vdW-DF2": 723.0, "optB88-vdW": 473.0}, {"member": "NiSi(111)", "note": "No temperature can be given in RPBE. With shared crowding, none. Any metal from the precursor by itself grows at this compound face's rates, though it would soon cover the face, so such growth may be false. The precursor's carbon has no sink in the model's main runs, so any that stays shuts the face, and limits the growth by assumption. A lack of deposition by the precursor alone, or a window's upper end, is therefore no sign that it's stable. In the other limit, if its carbon can also become graphite with no barrier, which may be too easy, the precursor alone first goes on depositing at 325 °C in rev-vdW-DF2. Only bare C atoms and chains become graphite, so any other fragments can jam the face, and delay that by over 100 K.", "rev-vdW-DF2": 598.0, "r²SCAN+rVV10": 698.0, "optB88-vdW": 573.0}, {"member": "NiSi₂(111)", "note": "No temperature can be given in RPBE. With shared crowding, none. Any metal from the precursor by itself grows at this compound face's rates, though it would soon cover the face, so such growth may be false. The precursor's carbon has no sink in the model's main runs, so any that stays shuts the face, and limits the growth by assumption. A lack of deposition by the precursor alone, or a window's upper end, is therefore no sign that it's stable. In the other limit, if its carbon can also become graphite with no barrier, which may be too easy, the precursor alone first goes on depositing at 150 °C in rev-vdW-DF2. Only bare C atoms and chains become graphite, so any other fragments can jam the face, and delay that by over 100 K. Near or below the simulated amounts of Ni*, DFT's layers rebuild the face or react, so their saturation is unsure, and a real face may go on reacting.", "rev-vdW-DF2": 423.0, "r²SCAN+rVV10": 548.0, "optB88-vdW": 398.0}, {"member": "δ-Ni₂Si(100)", "note": "No temperature can be given in r²SCAN+rVV10 and RPBE. Any metal from the precursor by itself grows at this compound face's rates, though it would soon cover the face, so such growth may be false. The precursor's carbon has no sink in the model's main runs, so any that stays shuts the face, and limits the growth by assumption. A lack of deposition by the precursor alone, or a window's upper end, is therefore no sign that it's stable. In the other limit, if its carbon can also become graphite with no barrier, which may be too easy, the precursor alone first goes on depositing at 225 °C in rev-vdW-DF2. Only bare C atoms and chains become graphite, so any other fragments can jam the face, and delay that by over 100 K.", "rev-vdW-DF2": 498.0, "optB88-vdW": 498.0}], "agreement": {"margin": 25.0, "all methods": {"on_each_member's_sign": {"agree": 4, "disagree": 0}, "on_each_pair's_order": {"agree": 4, "disagree": 1, "too_close_to_tell": 1}}, "optB88-vdW against rev-vdW-DF2": {"on_each_member's_sign": {"agree": 4, "disagree": 0}, "on_each_pair's_order": {"agree": 4, "disagree": 1, "too_close_to_tell": 1}, "mean_difference": -75.0, "mean_absolute_difference_as_percent_of_the_mean_size": 13.4, "mean_absolute_difference_in_changes_between_members_as_percent_of_their_mean_size": 75.0}, "r²SCAN+rVV10 against rev-vdW-DF2": {"on_each_member's_sign": {"agree": 2, "disagree": 0}, "on_each_pair's_order": {"agree": 1, "disagree": 0}, "mean_difference": 112.0, "mean_absolute_difference_as_percent_of_the_mean_size": 22.0, "mean_absolute_difference_in_changes_between_members_as_percent_of_their_mean_size": 14.3}}}, {"quantity": "the lowest temperature at which one dose of the precursor by itself leaves a C atom a nm² in broken ligands, in K", "methods_and_checks": ["Our own mean-field simulations of thermal ALD on one face of the film, every 25 °C from 50 to 650 °C, with rate constants from plane-wave DFT: rev-vdW-DF2's structures and vibrations, and each functional's single points. Doses are 10 Pa of the precursor for 2 s and 100 Pa of each co-reactant for 10 s. optB88-vdW is close kin to rev-vdW-DF2, and RPBE has no dispersion, which can give a molecule a false barrier to landing. The model has only the film's own surface and buries free carbon only where a quantity says so, so it can miss the decomposition that ends a real window. It assumes that by-products never return, so that an uphill cycle can run, that a dose of Si or B limits itself, and that just one layer of a compound film can react in a cycle, and mixes freely. It also assumes that H and a co-reactant's own species don't crowd the precursor's, though in DFT's layers they do. Many windows rest on that, so a note gives rev-vdW-DF2's value with shared crowding where it differs. Each cycle has its own list of steps, whose choice can change a carbon-bearing precursor's growth hundreds of times, and decide whether there is any. A full layer can jam, since a step's products need their whole size in it, which can give a false lack of growth. Growth can be very sensitive to those sizes: making one residue 7% smaller cut one cycle's a hundredfold, and giving fragments that differ only in H their own sizes, in place of one, moved some onsets by over 200 K, in several functionals alike. Growth counts as the film's where it's near its composition, the precursor doesn't go on depositing with its residues, and no one foreign solid stays favoured, with over one atom a nm² of its foreign elements on the face, through all the doses (in unlimited growth, the precursor's) of the last cycle, or of most of the last ones where they swing. One usually is after some dose, so a real film may be impure. Growth doesn't count as self-limited where a longer dose of the precursor, or of a co-reactant with Al or Zn, was found to raise the deposit steeply, to several layers. All four functionals put every checked deposition from a halide, a carbonyl or RuO4 too far uphill, by about half of its enthalpy's mean size, so a lack of growth, or etching, may be false even where they agree. This model missed our pass mark against published processes (70% of each outcome right, and temperatures within 50 K, better than guessing their median and 75% in order). So did an earlier version, whose cases guided its changes. It ran at its own doses, on flat faces, and is fitted to no case, but wasn't built blind to any. Growth counted, self-limited or not, at any temperature that the paper tried, unless one foreign solid stayed favoured. The figures are rev-vdW-DF2's. Its new cases are too few for a pass. Of 6 processes that grew the metal, it grew it in 3, but all of those are just old cases with one more dose. In 6 that grew an oxide or a nitride, it grew no metal, but nothing else either. For 7 precursors, its temperatures of decomposition were a mean 219 K from the published ones (42% of the absolute temperature; +162 K with its sign), or 120 K (23%; +40 K) if their carbon can become graphite, against 85 K for guessing their median. Many of the published ones are only upper bounds, and one is disputed. On the old cases, which are no test of the changes, it grew the metal in 19 of the 24 that did (RPBE in 4, and rev-vdW-DF2 in 2 if every adsorbate crowds every other), and wrongly in 3 of the 11 that didn't. It was off by 78 K (16%; +58 K) in 18 lowest reported temperatures of growth, against 47 K for guessing, and by 267 K (50%; +255 K) in 8 of decomposition, or 126 K (24%; +37 K) with graphite, against 86 K. Temperatures outside 50 to 650 °C count as those ends, and without graphite 9 of the 15 precursors didn't decompose below 650 °C. Most of the processes that grew the metal burn the ligands of Ru, Rh or Ir, and none confirms the model's growth from a chloride, or of a silicide or an aluminide. The model also missed our pass mark on published processes for Co, Cu, Ni, Pt, W and four nitrides, with no silicide or aluminide among them. They were listed beforehand, but the model was then changed after runs on closely related cycles, and a few weren't calculated. In rev-vdW-DF2 it grew the metal in 13 of 15 that did (7 if every adsorbate crowds every other, and 4 in RPBE), though two of those were only a Cu precursor's own decomposition. The count stayed at 13 until more of nitrogen's steps were added, which made it 14, but that came after these results had been seen, so the gain is no test. It grew the metal in just 2 of 12 more that had been set aside as poorer tests. It grew a conducting nitride in 2 of 10 that did, and only from 450 °C. Of 28 that gave an oxide, another nitride or nothing, it wrongly grew the conductor in 11 (4 with that crowding), and nothing in 14. With O₂ or O₃ as the only co-reactant, all 12 processes of Co, Cu, Ni and W really gave oxides, but it gave the metal in 7. It was off by a mean 122 K (23% of the absolute temperature; +89 K with its sign) in 11 lowest reported temperatures of growth, most of all on the nitrides, against 79 K for guessing their median. In 11 temperatures of decomposition, many only bounds and none on Cu or Ni, it was off by 264 K (51%; +264 K), or 135 K (26%; +84 K) with graphite, against 66 K. Those figures count as 650 °C the 2 that didn't grow below that, and the 7 that didn't decompose (1 with graphite)."], "members": [{"member": "NiSi(010)", "note": "None up to 923 K in RPBE. Perhaps lower in rev-vdW-DF2, r²SCAN+rVV10 and optB88-vdW. Any metal from the precursor by itself grows at this compound face's rates, though it would soon cover the face, so such growth may be false. The precursor's carbon has no sink in the model's main runs, so any that stays shuts the face, and limits the growth by assumption. A lack of deposition by the precursor alone, or a window's upper end, is therefore no sign that it's stable. In the other limit, if its carbon can also become graphite with no barrier, which may be too easy, the precursor alone first goes on depositing at 400 °C in rev-vdW-DF2. Only bare C atoms and chains become graphite, so any other fragments can jam the face, and delay that by over 100 K.", "rev-vdW-DF2": 323.0, "r²SCAN+rVV10": 323.0, "optB88-vdW": 323.0}, {"member": "NiSi(111)", "note": "None up to 923 K in RPBE. Perhaps lower in rev-vdW-DF2, r²SCAN+rVV10 and optB88-vdW. Any metal from the precursor by itself grows at this compound face's rates, though it would soon cover the face, so such growth may be false. The precursor's carbon has no sink in the model's main runs, so any that stays shuts the face, and limits the growth by assumption. A lack of deposition by the precursor alone, or a window's upper end, is therefore no sign that it's stable. In the other limit, if its carbon can also become graphite with no barrier, which may be too easy, the precursor alone first goes on depositing at 325 °C in rev-vdW-DF2. Only bare C atoms and chains become graphite, so any other fragments can jam the face, and delay that by over 100 K.", "rev-vdW-DF2": 323.0, "r²SCAN+rVV10": 323.0, "optB88-vdW": 323.0}, {"member": "NiSi₂(111)", "note": "None up to 923 K in RPBE. Perhaps lower in rev-vdW-DF2, r²SCAN+rVV10 and optB88-vdW. Any metal from the precursor by itself grows at this compound face's rates, though it would soon cover the face, so such growth may be false. The precursor's carbon has no sink in the model's main runs, so any that stays shuts the face, and limits the growth by assumption. A lack of deposition by the precursor alone, or a window's upper end, is therefore no sign that it's stable. In the other limit, if its carbon can also become graphite with no barrier, which may be too easy, the precursor alone first goes on depositing at 150 °C in rev-vdW-DF2. Only bare C atoms and chains become graphite, so any other fragments can jam the face, and delay that by over 100 K. Near or below the simulated amounts of Ni*, DFT's layers rebuild the face or react, so their saturation is unsure, and a real face may go on reacting.", "rev-vdW-DF2": 323.0, "r²SCAN+rVV10": 323.0, "optB88-vdW": 323.0}, {"member": "δ-Ni₂Si(100)", "note": "None up to 923 K in RPBE. Perhaps lower in rev-vdW-DF2, r²SCAN+rVV10 and optB88-vdW. Any metal from the precursor by itself grows at this compound face's rates, though it would soon cover the face, so such growth may be false. The precursor's carbon has no sink in the model's main runs, so any that stays shuts the face, and limits the growth by assumption. A lack of deposition by the precursor alone, or a window's upper end, is therefore no sign that it's stable. In the other limit, if its carbon can also become graphite with no barrier, which may be too easy, the precursor alone first goes on depositing at 225 °C in rev-vdW-DF2. Only bare C atoms and chains become graphite, so any other fragments can jam the face, and delay that by over 100 K.", "rev-vdW-DF2": 323.0, "r²SCAN+rVV10": 323.0, "optB88-vdW": 323.0}], "agreement": {"margin": 25.0, "all methods": {"on_each_member's_sign": {"agree": 4, "disagree": 0}, "on_each_pair's_order": {"agree": 0, "disagree": 0, "too_close_to_tell": 6}}, "r²SCAN+rVV10 against rev-vdW-DF2": {"on_each_member's_sign": {"agree": 4, "disagree": 0}, "on_each_pair's_order": {"agree": 0, "disagree": 0, "too_close_to_tell": 6}, "mean_difference": 0.0, "mean_absolute_difference_as_percent_of_the_mean_size": 0.0, "mean_absolute_difference_in_changes_between_members_as_percent_of_their_mean_size": null}, "optB88-vdW against rev-vdW-DF2": {"on_each_member's_sign": {"agree": 4, "disagree": 0}, "on_each_pair's_order": {"agree": 0, "disagree": 0, "too_close_to_tell": 6}, "mean_difference": 0.0, "mean_absolute_difference_as_percent_of_the_mean_size": 0.0, "mean_absolute_difference_in_changes_between_members_as_percent_of_their_mean_size": null}}}, {"quantity": "the lowest temperature at which the precursor by itself goes on depositing if its carbon can also become graphite with no barrier, in K", "methods_and_checks": ["Our own mean-field simulations of thermal ALD on one face of the film, every 25 °C from 50 to 650 °C, with rate constants from plane-wave DFT: rev-vdW-DF2's structures and vibrations, and each functional's single points. Doses are 10 Pa of the precursor for 2 s and 100 Pa of each co-reactant for 10 s. optB88-vdW is close kin to rev-vdW-DF2, and RPBE has no dispersion, which can give a molecule a false barrier to landing. The model has only the film's own surface and buries free carbon only where a quantity says so, so it can miss the decomposition that ends a real window. It assumes that by-products never return, so that an uphill cycle can run, that a dose of Si or B limits itself, and that just one layer of a compound film can react in a cycle, and mixes freely. It also assumes that H and a co-reactant's own species don't crowd the precursor's, though in DFT's layers they do. Many windows rest on that, so a note gives rev-vdW-DF2's value with shared crowding where it differs. Each cycle has its own list of steps, whose choice can change a carbon-bearing precursor's growth hundreds of times, and decide whether there is any. A full layer can jam, since a step's products need their whole size in it, which can give a false lack of growth. Growth can be very sensitive to those sizes: making one residue 7% smaller cut one cycle's a hundredfold, and giving fragments that differ only in H their own sizes, in place of one, moved some onsets by over 200 K, in several functionals alike. Growth counts as the film's where it's near its composition, the precursor doesn't go on depositing with its residues, and no one foreign solid stays favoured, with over one atom a nm² of its foreign elements on the face, through all the doses (in unlimited growth, the precursor's) of the last cycle, or of most of the last ones where they swing. One usually is after some dose, so a real film may be impure. Growth doesn't count as self-limited where a longer dose of the precursor, or of a co-reactant with Al or Zn, was found to raise the deposit steeply, to several layers. All four functionals put every checked deposition from a halide, a carbonyl or RuO4 too far uphill, by about half of its enthalpy's mean size, so a lack of growth, or etching, may be false even where they agree. This model missed our pass mark against published processes (70% of each outcome right, and temperatures within 50 K, better than guessing their median and 75% in order). So did an earlier version, whose cases guided its changes. It ran at its own doses, on flat faces, and is fitted to no case, but wasn't built blind to any. Growth counted, self-limited or not, at any temperature that the paper tried, unless one foreign solid stayed favoured. The figures are rev-vdW-DF2's. Its new cases are too few for a pass. Of 6 processes that grew the metal, it grew it in 3, but all of those are just old cases with one more dose. In 6 that grew an oxide or a nitride, it grew no metal, but nothing else either. For 7 precursors, its temperatures of decomposition were a mean 219 K from the published ones (42% of the absolute temperature; +162 K with its sign), or 120 K (23%; +40 K) if their carbon can become graphite, against 85 K for guessing their median. Many of the published ones are only upper bounds, and one is disputed. On the old cases, which are no test of the changes, it grew the metal in 19 of the 24 that did (RPBE in 4, and rev-vdW-DF2 in 2 if every adsorbate crowds every other), and wrongly in 3 of the 11 that didn't. It was off by 78 K (16%; +58 K) in 18 lowest reported temperatures of growth, against 47 K for guessing, and by 267 K (50%; +255 K) in 8 of decomposition, or 126 K (24%; +37 K) with graphite, against 86 K. Temperatures outside 50 to 650 °C count as those ends, and without graphite 9 of the 15 precursors didn't decompose below 650 °C. Most of the processes that grew the metal burn the ligands of Ru, Rh or Ir, and none confirms the model's growth from a chloride, or of a silicide or an aluminide. The model also missed our pass mark on published processes for Co, Cu, Ni, Pt, W and four nitrides, with no silicide or aluminide among them. They were listed beforehand, but the model was then changed after runs on closely related cycles, and a few weren't calculated. In rev-vdW-DF2 it grew the metal in 13 of 15 that did (7 if every adsorbate crowds every other, and 4 in RPBE), though two of those were only a Cu precursor's own decomposition. The count stayed at 13 until more of nitrogen's steps were added, which made it 14, but that came after these results had been seen, so the gain is no test. It grew the metal in just 2 of 12 more that had been set aside as poorer tests. It grew a conducting nitride in 2 of 10 that did, and only from 450 °C. Of 28 that gave an oxide, another nitride or nothing, it wrongly grew the conductor in 11 (4 with that crowding), and nothing in 14. With O₂ or O₃ as the only co-reactant, all 12 processes of Co, Cu, Ni and W really gave oxides, but it gave the metal in 7. It was off by a mean 122 K (23% of the absolute temperature; +89 K with its sign) in 11 lowest reported temperatures of growth, most of all on the nitrides, against 79 K for guessing their median. In 11 temperatures of decomposition, many only bounds and none on Cu or Ni, it was off by 264 K (51%; +264 K), or 135 K (26%; +84 K) with graphite, against 66 K. Those figures count as 650 °C the 2 that didn't grow below that, and the 7 that didn't decompose (1 with graphite)."], "members": [{"member": "NiSi(010)", "note": "No temperature can be given in RPBE. With shared crowding, 448 K. Any metal from the precursor by itself grows at this compound face's rates, though it would soon cover the face, so such growth may be false. The precursor's carbon has no sink in the model's main runs, so any that stays shuts the face, and limits the growth by assumption. A lack of deposition by the precursor alone, or a window's upper end, is therefore no sign that it's stable. In the other limit, if its carbon can also become graphite with no barrier, which may be too easy, the precursor alone first goes on depositing at 400 °C in rev-vdW-DF2. Only bare C atoms and chains become graphite, so any other fragments can jam the face, and delay that by over 100 K.", "rev-vdW-DF2": 673.0, "r²SCAN+rVV10": 723.0, "optB88-vdW": 473.0}, {"member": "NiSi(111)", "note": "No temperature can be given in RPBE. With shared crowding, none. Any metal from the precursor by itself grows at this compound face's rates, though it would soon cover the face, so such growth may be false. The precursor's carbon has no sink in the model's main runs, so any that stays shuts the face, and limits the growth by assumption. A lack of deposition by the precursor alone, or a window's upper end, is therefore no sign that it's stable. In the other limit, if its carbon can also become graphite with no barrier, which may be too easy, the precursor alone first goes on depositing at 325 °C in rev-vdW-DF2. Only bare C atoms and chains become graphite, so any other fragments can jam the face, and delay that by over 100 K.", "rev-vdW-DF2": 598.0, "r²SCAN+rVV10": 698.0, "optB88-vdW": 573.0}, {"member": "NiSi₂(111)", "note": "No temperature can be given in RPBE. With shared crowding, none. Any metal from the precursor by itself grows at this compound face's rates, though it would soon cover the face, so such growth may be false. The precursor's carbon has no sink in the model's main runs, so any that stays shuts the face, and limits the growth by assumption. A lack of deposition by the precursor alone, or a window's upper end, is therefore no sign that it's stable. In the other limit, if its carbon can also become graphite with no barrier, which may be too easy, the precursor alone first goes on depositing at 150 °C in rev-vdW-DF2. Only bare C atoms and chains become graphite, so any other fragments can jam the face, and delay that by over 100 K. Near or below the simulated amounts of Ni*, DFT's layers rebuild the face or react, so their saturation is unsure, and a real face may go on reacting.", "rev-vdW-DF2": 423.0, "r²SCAN+rVV10": 548.0, "optB88-vdW": 398.0}, {"member": "δ-Ni₂Si(100)", "note": "No temperature can be given in RPBE. Any metal from the precursor by itself grows at this compound face's rates, though it would soon cover the face, so such growth may be false. The precursor's carbon has no sink in the model's main runs, so any that stays shuts the face, and limits the growth by assumption. A lack of deposition by the precursor alone, or a window's upper end, is therefore no sign that it's stable. In the other limit, if its carbon can also become graphite with no barrier, which may be too easy, the precursor alone first goes on depositing at 225 °C in rev-vdW-DF2. Only bare C atoms and chains become graphite, so any other fragments can jam the face, and delay that by over 100 K.", "rev-vdW-DF2": 498.0, "r²SCAN+rVV10": 748.0, "optB88-vdW": 498.0}], "agreement": {"margin": 25.0, "all methods": {"on_each_member's_sign": {"agree": 4, "disagree": 0}, "on_each_pair's_order": {"agree": 3, "disagree": 2, "too_close_to_tell": 1}}, "r²SCAN+rVV10 against rev-vdW-DF2": {"on_each_member's_sign": {"agree": 4, "disagree": 0}, "on_each_pair's_order": {"agree": 3, "disagree": 1, "too_close_to_tell": 2}, "mean_difference": 131.0, "mean_absolute_difference_as_percent_of_the_mean_size": 24.0, "mean_absolute_difference_in_changes_between_members_as_percent_of_their_mean_size": 73.5}, "optB88-vdW against rev-vdW-DF2": {"on_each_member's_sign": {"agree": 4, "disagree": 0}, "on_each_pair's_order": {"agree": 4, "disagree": 1, "too_close_to_tell": 1}, "mean_difference": -62.5, "mean_absolute_difference_as_percent_of_the_mean_size": 11.4, "mean_absolute_difference_in_changes_between_members_as_percent_of_their_mean_size": 70.6}}}, {"quantity": "the width of the film's window of self-limited growth up to 400 °C, in K (25 for each temperature in it)", "methods_and_checks": ["Our own mean-field simulations of thermal ALD on one face of the film, every 25 °C from 50 to 650 °C, with rate constants from plane-wave DFT: rev-vdW-DF2's structures and vibrations, and each functional's single points. Doses are 10 Pa of the precursor for 2 s and 100 Pa of each co-reactant for 10 s. optB88-vdW is close kin to rev-vdW-DF2, and RPBE has no dispersion, which can give a molecule a false barrier to landing. The model has only the film's own surface and buries free carbon only where a quantity says so, so it can miss the decomposition that ends a real window. It assumes that by-products never return, so that an uphill cycle can run, that a dose of Si or B limits itself, and that just one layer of a compound film can react in a cycle, and mixes freely. It also assumes that H and a co-reactant's own species don't crowd the precursor's, though in DFT's layers they do. Many windows rest on that, so a note gives rev-vdW-DF2's value with shared crowding where it differs. Each cycle has its own list of steps, whose choice can change a carbon-bearing precursor's growth hundreds of times, and decide whether there is any. A full layer can jam, since a step's products need their whole size in it, which can give a false lack of growth. Growth can be very sensitive to those sizes: making one residue 7% smaller cut one cycle's a hundredfold, and giving fragments that differ only in H their own sizes, in place of one, moved some onsets by over 200 K, in several functionals alike. Growth counts as the film's where it's near its composition, the precursor doesn't go on depositing with its residues, and no one foreign solid stays favoured, with over one atom a nm² of its foreign elements on the face, through all the doses (in unlimited growth, the precursor's) of the last cycle, or of most of the last ones where they swing. One usually is after some dose, so a real film may be impure. Growth doesn't count as self-limited where a longer dose of the precursor, or of a co-reactant with Al or Zn, was found to raise the deposit steeply, to several layers. All four functionals put every checked deposition from a halide, a carbonyl or RuO4 too far uphill, by about half of its enthalpy's mean size, so a lack of growth, or etching, may be false even where they agree. This model missed our pass mark against published processes (70% of each outcome right, and temperatures within 50 K, better than guessing their median and 75% in order). So did an earlier version, whose cases guided its changes. It ran at its own doses, on flat faces, and is fitted to no case, but wasn't built blind to any. Growth counted, self-limited or not, at any temperature that the paper tried, unless one foreign solid stayed favoured. The figures are rev-vdW-DF2's. Its new cases are too few for a pass. Of 6 processes that grew the metal, it grew it in 3, but all of those are just old cases with one more dose. In 6 that grew an oxide or a nitride, it grew no metal, but nothing else either. For 7 precursors, its temperatures of decomposition were a mean 219 K from the published ones (42% of the absolute temperature; +162 K with its sign), or 120 K (23%; +40 K) if their carbon can become graphite, against 85 K for guessing their median. Many of the published ones are only upper bounds, and one is disputed. On the old cases, which are no test of the changes, it grew the metal in 19 of the 24 that did (RPBE in 4, and rev-vdW-DF2 in 2 if every adsorbate crowds every other), and wrongly in 3 of the 11 that didn't. It was off by 78 K (16%; +58 K) in 18 lowest reported temperatures of growth, against 47 K for guessing, and by 267 K (50%; +255 K) in 8 of decomposition, or 126 K (24%; +37 K) with graphite, against 86 K. Temperatures outside 50 to 650 °C count as those ends, and without graphite 9 of the 15 precursors didn't decompose below 650 °C. Most of the processes that grew the metal burn the ligands of Ru, Rh or Ir, and none confirms the model's growth from a chloride, or of a silicide or an aluminide. The model also missed our pass mark on published processes for Co, Cu, Ni, Pt, W and four nitrides, with no silicide or aluminide among them. They were listed beforehand, but the model was then changed after runs on closely related cycles, and a few weren't calculated. In rev-vdW-DF2 it grew the metal in 13 of 15 that did (7 if every adsorbate crowds every other, and 4 in RPBE), though two of those were only a Cu precursor's own decomposition. The count stayed at 13 until more of nitrogen's steps were added, which made it 14, but that came after these results had been seen, so the gain is no test. It grew the metal in just 2 of 12 more that had been set aside as poorer tests. It grew a conducting nitride in 2 of 10 that did, and only from 450 °C. Of 28 that gave an oxide, another nitride or nothing, it wrongly grew the conductor in 11 (4 with that crowding), and nothing in 14. With O₂ or O₃ as the only co-reactant, all 12 processes of Co, Cu, Ni and W really gave oxides, but it gave the metal in 7. It was off by a mean 122 K (23% of the absolute temperature; +89 K with its sign) in 11 lowest reported temperatures of growth, most of all on the nitrides, against 79 K for guessing their median. In 11 temperatures of decomposition, many only bounds and none on Cu or Ni, it was off by 264 K (51%; +264 K), or 135 K (26%; +84 K) with graphite, against 66 K. Those figures count as 650 °C the 2 that didn't grow below that, and the 7 that didn't decompose (1 with graphite)."], "members": [{"member": "NiSi(010)", "note": "Any metal from the precursor by itself grows at this compound face's rates, though it would soon cover the face, so such growth may be false. The precursor's carbon has no sink in the model's main runs, so any that stays shuts the face, and limits the growth by assumption. A lack of deposition by the precursor alone, or a window's upper end, is therefore no sign that it's stable. In the other limit, if its carbon can also become graphite with no barrier, which may be too easy, the precursor alone first goes on depositing at 400 °C in rev-vdW-DF2. Only bare C atoms and chains become graphite, so any other fragments can jam the face, and delay that by over 100 K. At 400 °C in rev-vdW-DF2; 375 °C in optB88-vdW the cycles don't settle, but swing, and their mean is given. Such swings need the model's uniform layer, and may not be real.", "rev-vdW-DF2": 0.0, "r²SCAN+rVV10": 0.0, "optB88-vdW": 0.0, "RPBE": 0.0}, {"member": "NiSi(111)", "note": "Any metal from the precursor by itself grows at this compound face's rates, though it would soon cover the face, so such growth may be false. The precursor's carbon has no sink in the model's main runs, so any that stays shuts the face, and limits the growth by assumption. A lack of deposition by the precursor alone, or a window's upper end, is therefore no sign that it's stable. In the other limit, if its carbon can also become graphite with no barrier, which may be too easy, the precursor alone first goes on depositing at 325 °C in rev-vdW-DF2. Only bare C atoms and chains become graphite, so any other fragments can jam the face, and delay that by over 100 K. ", "rev-vdW-DF2": 0.0, "r²SCAN+rVV10": 0.0, "optB88-vdW": 0.0, "RPBE": 0.0}, {"member": "NiSi₂(111)", "note": "With shared crowding, 0 K. Any metal from the precursor by itself grows at this compound face's rates, though it would soon cover the face, so such growth may be false. The precursor's carbon has no sink in the model's main runs, so any that stays shuts the face, and limits the growth by assumption. A lack of deposition by the precursor alone, or a window's upper end, is therefore no sign that it's stable. In the other limit, if its carbon can also become graphite with no barrier, which may be too easy, the precursor alone first goes on depositing at 150 °C in rev-vdW-DF2. Only bare C atoms and chains become graphite, so any other fragments can jam the face, and delay that by over 100 K. Growth counts as self-limited at 500 to 550 °C in r²SCAN+rVV10, though it's unlimited at a lower temperature. Only thresholds tell the two apart, so it may still rise in step with the dose. In rev-vdW-DF2 at 225 to 375 °C a dose converts or removes nearly all of the main solid in the one layer within reach, so with a deeper reach it might go on. Near or below the simulated amounts of Ni*, DFT's layers rebuild the face or react, so their saturation is unsure, and a real face may go on reacting.", "rev-vdW-DF2": 50.0, "r²SCAN+rVV10": 100.0, "optB88-vdW": 25.0, "RPBE": 0.0}, {"member": "δ-Ni₂Si(100)", "note": "Any metal from the precursor by itself grows at this compound face's rates, though it would soon cover the face, so such growth may be false. The precursor's carbon has no sink in the model's main runs, so any that stays shuts the face, and limits the growth by assumption. A lack of deposition by the precursor alone, or a window's upper end, is therefore no sign that it's stable. In the other limit, if its carbon can also become graphite with no barrier, which may be too easy, the precursor alone first goes on depositing at 225 °C in rev-vdW-DF2. Only bare C atoms and chains become graphite, so any other fragments can jam the face, and delay that by over 100 K. Near or below the simulated amounts of Si*, DFT's layers rebuild the face or react, so their saturation is unsure, and a real face may go on reacting.", "rev-vdW-DF2": 0.0, "r²SCAN+rVV10": 0.0, "optB88-vdW": 0.0, "RPBE": 0.0}], "agreement": {"margin": 25.0, "all methods but RPBE": {"on_each_member's_sign": {"agree": 0, "disagree": 0, "too_close_to_tell": 4}, "on_each_pair's_order": {"agree": 0, "disagree": 0, "too_close_to_tell": 6}}, "all methods": {"on_each_member's_sign": {"agree": 0, "disagree": 0, "too_close_to_tell": 4}, "on_each_pair's_order": {"agree": 0, "disagree": 0, "too_close_to_tell": 6}}, "r²SCAN+rVV10 against rev-vdW-DF2": {"on_each_member's_sign": {"agree": 1, "disagree": 0, "too_close_to_tell": 3}, "on_each_pair's_order": {"agree": 3, "disagree": 0, "too_close_to_tell": 3}, "mean_difference": 12.5, "mean_absolute_difference_as_percent_of_the_mean_size": null, "mean_absolute_difference_in_changes_between_members_as_percent_of_their_mean_size": null}, "optB88-vdW against rev-vdW-DF2": {"on_each_member's_sign": {"agree": 0, "disagree": 0, "too_close_to_tell": 4}, "on_each_pair's_order": {"agree": 0, "disagree": 0, "too_close_to_tell": 6}, "mean_difference": -6.25, "mean_absolute_difference_as_percent_of_the_mean_size": null, "mean_absolute_difference_in_changes_between_members_as_percent_of_their_mean_size": null}, "RPBE against rev-vdW-DF2": {"on_each_member's_sign": {"agree": 0, "disagree": 0, "too_close_to_tell": 4}, "on_each_pair's_order": {"agree": 0, "disagree": 0, "too_close_to_tell": 6}, "mean_difference": -12.5, "mean_absolute_difference_as_percent_of_the_mean_size": null, "mean_absolute_difference_in_changes_between_members_as_percent_of_their_mean_size": null}}}]}